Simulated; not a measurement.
{"series": "Core-level shifts of Be in wurtzite GaN", "what_changes": "its site, its partner and the charge", "about": "These values are gathered from the members' own records, and the series may have further members that aren't given here. A pair of members is compared in the methods that have both. The methods disagree on it if two put it in opposite orders, each by more than any stated margin, and it's otherwise too close to tell if one is within that margin. Signs are counted likewise. A percentage is null where the mean size is within the margin. Agreement between methods doesn't show that they're right.", "quantities": [{"quantity": "its Be 1s shift, against the line of Be_Ga(-1) in the same crystal, in eV", "methods_and_checks": ["Each is a ΔSCF shift in VASP, with a whole core hole, on r²SCAN's structure in a cell of 156 sites, and is positive for a higher binding energy. A small v is a vacancy. This method missed its lab check: r²SCAN's shifts of hosts' atoms were a mean 56% off those measured for the same bonds at surfaces, at interfaces and in films, mostly too large at charged defects and too small at neutral ones, and its shifts of guests were 89% off. That of Si–H in silicon had the wrong sign, and no metal's line was checked. For Be 1s, r²SCAN's initial-state shifts are rough, and so are its screening parts. The whole shifts aren't affected."], "members": [{"member": "Al_Ga–Be_Ga(-1)", "note": "The Be has 4 N at 1.82 to 1.85 Å.", "r²SCAN": 0.07, "HSE06": 0.07, "PBEsol": 0.06}, {"member": "Al_Ga–Be_i(+2)", "note": "The Be has 3 N at 1.67 to 1.68 Å, 1 Al at 2.24 Å and 5 Ga at 2.26 to 2.59 Å.", "r²SCAN": 2.7, "HSE06": 2.79, "PBEsol": 2.61}, {"member": "As_N–Be_Ga(+1)", "note": "The Be has 3 N at 1.68 to 1.74 Å and 1 As at 2.21 Å.", "r²SCAN": 0.8, "HSE06": 0.88, "PBEsol": 0.78}, {"member": "As_N–Be_Ga(-1)", "note": "The Be has 3 N at 1.78 Å and 1 As at 2.12 Å.", "r²SCAN": -0.53, "HSE06": -0.54, "PBEsol": -0.49}, {"member": "As_N–Be_i(+2)", "note": "The Be has 3 N at 1.71 Å and 6 Ga at 2.27 to 2.59 Å.", "r²SCAN": 2.97, "HSE06": 3.1, "PBEsol": 2.86}, {"member": "B_Ga–Be_i(+2)", "note": "The Be has 4 N at 1.64 to 1.86 Å, 1 B at 1.89 Å and 3 Ga at 2.30 to 2.46 Å.", "r²SCAN": 2.33, "HSE06": 2.38, "PBEsol": 2.27}, {"member": "B_Ga–Be_i(0)", "note": "The Be has 2 N at 1.64 to 1.66 Å, 1 B at 2.00 Å and 1 Ga at 2.09 Å.", "r²SCAN": -0.16, "HSE06": -0.16, "PBEsol": 0.0}, {"member": "Be_Ga–Be_i(+1), its first Be", "note": "The Be has 4 N at 1.67 to 1.86 Å, 1 Be at 1.90 Å and 3 Ga at 2.31 to 2.41 Å.", "r²SCAN": 1.82, "HSE06": 1.87, "PBEsol": 1.78}, {"member": "Be_Ga–Be_i(+1), its second Be", "note": "The Be has 3 N at 1.59 to 1.77 Å and 1 Be at 1.90 Å.", "r²SCAN": 1.52, "HSE06": 1.6, "PBEsol": 1.49}, {"member": "Be_Ga–F_N(+1)", "note": "The Be has 3 N at 1.70 to 1.71 Å.", "r²SCAN": 1.07, "HSE06": 1.11, "PBEsol": 1.08}, {"member": "Be_Ga–F_N(-1)", "note": "The Be has 1 F at 1.63 Å and 3 N at 1.75 to 1.82 Å.", "r²SCAN": 0.4, "HSE06": 0.4, "PBEsol": 0.37}, {"member": "Be_Ga–F_i(0)", "note": "The Be has 1 F at 1.62 Å and 3 N at 1.72 to 1.79 Å.", "r²SCAN": 0.83, "HSE06": 0.83, "PBEsol": 0.81}, {"member": "Be_Ga–Ge_Ga(0)", "note": "The Be has 4 N at 1.79 to 1.93 Å.", "r²SCAN": 0.52, "HSE06": 0.54, "PBEsol": 0.51}, {"member": "Be_Ga–H_i(0)", "note": "The Be has 3 N at 1.70 Å.", "r²SCAN": 0.78, "HSE06": 0.81, "PBEsol": 0.76}, {"member": "Be_Ga–In_Ga(-1)", "note": "The Be has 4 N at 1.78 to 1.85 Å.", "r²SCAN": -0.08, "HSE06": -0.08, "PBEsol": -0.08}, {"member": "Be_Ga–Li_i(0)", "note": "The Be has 4 N at 1.70 to 1.97 Å and 1 Li at 2.10 Å.", "r²SCAN": 0.69, "HSE06": 0.72, "PBEsol": 0.68}, {"member": "Be_Ga–O_N(0)", "note": "The Be has 3 N at 1.73 Å.", "r²SCAN": 0.86, "HSE06": 0.9, "PBEsol": 0.85}, {"member": "Be_Ga–P_N(+1)", "note": "The Be has 3 N at 1.68 to 1.73 Å and 1 P at 2.14 Å.", "r²SCAN": 0.68, "HSE06": 0.74, "PBEsol": 0.66}, {"member": "Be_Ga–P_N(-1)", "note": "The Be has 3 N at 1.78 to 1.79 Å and 1 P at 2.08 Å.", "r²SCAN": -0.56, "HSE06": -0.56, "PBEsol": -0.52}, {"member": "Be_Ga–S_N(0)", "note": "The Be has 3 N at 1.75 to 1.76 Å and 1 S at 2.14 Å.", "r²SCAN": 0.43, "HSE06": 0.45, "PBEsol": 0.43}, {"member": "Be_Ga–Sc_Ga(-1)", "note": "The Be has 4 N at 1.79 to 1.88 Å.", "r²SCAN": -0.03, "HSE06": -0.02, "PBEsol": -0.03}, {"member": "Be_Ga–Si_Ga(0)", "note": "The Be has 4 N at 1.77 to 2.02 Å.", "r²SCAN": 0.61, "HSE06": 0.63, "PBEsol": 0.6}, {"member": "Be_Ga–Sn_Ga(0)", "note": "The Be has 4 N at 1.79 to 1.86 Å.", "r²SCAN": 0.45, "HSE06": 0.46, "PBEsol": 0.44}, {"member": "Be_Ga–v_N(+2)", "note": "The Be has 3 N at 1.69 to 1.70 Å.", "r²SCAN": 1.28, "HSE06": 1.33, "PBEsol": 1.28}, {"member": "Be_Ga–v_N(0)", "note": "The Be has 3 N at 1.70 Å.", "r²SCAN": 0.7, "HSE06": 0.73, "PBEsol": 0.69}, {"member": "Be_i(+2)", "note": "The Be has 3 N at 1.68 Å and 6 Ga at 2.26 to 2.60 Å.", "r²SCAN": 2.76, "HSE06": 2.86, "PBEsol": 2.67}, {"member": "Ca_Ga–Be_i(+1)", "note": "The Be has 3 N at 1.59 to 1.67 Å and 5 Ga at 2.21 to 2.53 Å.", "r²SCAN": 1.87, "HSE06": 1.95, "PBEsol": 1.81}, {"member": "Cd_Ga–Be_i(+1)", "note": "The Be has 3 N at 1.60 to 1.67 Å and 5 Ga at 2.22 to 2.55 Å.", "r²SCAN": 1.96, "HSE06": 2.04, "PBEsol": 1.89}, {"member": "In_Ga–Be_i(+2)", "note": "The Be has 3 N at 1.63 to 1.67 Å and 5 Ga at 2.24 to 2.57 Å.", "r²SCAN": 2.57, "HSE06": 2.66, "PBEsol": 2.48}, {"member": "Mg_Ga–Be_i(+1)", "note": "The Be has 3 N at 1.66 to 1.71 Å, 1 Mg at 2.26 Å and 4 Ga at 2.26 to 2.60 Å.", "r²SCAN": 2.13, "HSE06": 2.22, "PBEsol": 2.06}, {"member": "P_N–Be_i(+2)", "note": "The Be has 3 N at 1.70 Å and 6 Ga at 2.27 to 2.59 Å.", "r²SCAN": 2.96, "HSE06": 3.08, "PBEsol": 2.85}, {"member": "Sc_Ga–Be_i(+2)", "note": "The Be has 3 N at 1.63 to 1.68 Å and 5 Ga at 2.24 to 2.57 Å.", "r²SCAN": 2.5, "HSE06": 2.6, "PBEsol": 2.41}, {"member": "Zn_Ga–Be_i(+1)", "note": "The Be has 3 N at 1.65 to 1.75 Å, 1 Zn at 2.23 Å and 4 Ga at 2.27 to 2.61 Å.", "r²SCAN": 2.16, "HSE06": 2.26, "PBEsol": 2.1}], "agreement": {"margin": 0.1, "all methods": {"on_each_member's_sign": {"agree": 29, "disagree": 0, "too_close_to_tell": 4}, "on_each_pair's_order": {"agree": 491, "disagree": 0, "too_close_to_tell": 37}}, "HSE06 against r²SCAN": {"on_each_member's_sign": {"agree": 30, "disagree": 0, "too_close_to_tell": 3}, "on_each_pair's_order": {"agree": 494, "disagree": 0, "too_close_to_tell": 34}, "mean_difference": 0.0482, "mean_absolute_difference_as_percent_of_the_mean_size": 3.9, "mean_absolute_difference_in_changes_between_members_as_percent_of_their_mean_size": 3.9}, "PBEsol against r²SCAN": {"on_each_member's_sign": {"agree": 29, "disagree": 0, "too_close_to_tell": 4}, "on_each_pair's_order": {"agree": 493, "disagree": 0, "too_close_to_tell": 35}, "mean_difference": -0.0273, "mean_absolute_difference_as_percent_of_the_mean_size": 3.4, "mean_absolute_difference_in_changes_between_members_as_percent_of_their_mean_size": 4.5}}}]}